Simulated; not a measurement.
{"material": "Cmce LaOS(201) on Fm-3m NaI(100)", "family": "junctions of semiconductors and insulators", "design": {"substrate": "NaI", "film": "LaOS", "fit": 1}, "method": "One abrupt interface between two stoichiometric slabs in vacuum, at 0 K, with the film strained to the substrate. Indices are on the axes of each space group's standard setting. Each crystal was relaxed beforehand in r²SCAN+rVV10 in VASP. The learned potential PET-MAD ranked its faces and endings, and with D3 chose the arrangement, and but for magnetic metals and some other magnets set the film's thinning and inner displacements and each slab's far face, which DFT holds as they are. r²SCAN+rVV10 in our DFT code (PAW, 480 eV, dipole correction) relaxed up to 6 Å on each side of the interface, and the same atoms of each slab alone, for up to three pairs of endings. The values are those of the pair with the highest work of separation less the cost of its two cuts, which is the potential's less what the bare slabs gain in DFT. Band edges are those of the unstrained bulk crystals in HSE06, plus any spin–orbit shift from r²SCAN in VASP, lined up by the atoms' potentials in each slab's middle, and followed to the interface along any field there.", "check_against_measurements": {"summary": "The valence offsets were compared with published measurements on 103 pairs, whatever face was measured, and the conduction offsets on 40, many of them derived from measured gaps. They were 0.91 and 0.93 eV off (root mean square). Half of the valence offsets were within 0.38 eV, but 19 missed by over 1 eV, and the worst by 3.9 eV. Sorted afterwards, those with a face that is said to be made neutral by a partly filled plane, or with a warning of a field, did no better than predicting no change, and those with a gap of over 6 eV were about 1.2 eV off. The work and the dipole are unchecked. About a fifth of the library was added after this comparison: most of its magnets, ordered alloys and semimetals, every crystal of over 24 atoms, and those with Pr, Nd or a noble gas.", "properties": {"valence offset": {"bar": "missed, with a mean error in a change of 0.92 eV, against a bar of 0.35 and 1.76 for predicting no change", "least_change_taken_as_resolved": "0.95 eV"}, "conduction offset": {"bar": "missed, with a mean error in a change of 0.70 eV, against a bar of 0.35 and 1.42 for predicting no change", "least_change_taken_as_resolved": "0.95 eV"}}}, "known_limit": "Our DFT code often warns that a k-mesh, which is shifted off Γ, lacks the crystal's symmetry. For 107 bulk crystals with that warning, the HSE06 gaps were within 0.1 eV of VASP's. Its effect on the slabs is untested.", "warnings": ["Nothing tests how far the two crystals would react in time, or whether this interface could be grown. Other faces, endings or oxygen contents can give very different values."], "caution": "Some of these results are doubtful; see the notes after them.", "substrate": {"formula": "NaI", "space_group": "Fm-3m", "lattice_lengths_A": [6.381, 6.381, 6.381], "face": "(100)", "cells_in_the_ending": 1, "outer_planes_before_relaxing": "NaI, NaI at 3.2 Å", "on_the_relaxed_bare_face": "each element's outermost atom lies at a depth of 0.0 Å for I and 0.2 Å for Na", "hse06_gap_eV": 4.47, "r2scan_rvv10_gap_without_spin_orbit_coupling_eV": 4.49, "spin_orbit_coupling_included": true, "bare_ionisation_energy_eV": 6.12, "bare_electron_affinity_eV": 1.65}, "film": {"formula": "LaOS", "space_group": "Cmce", "lattice_lengths_A": [13.189, 5.927, 5.923], "face": "(201)", "cells_in_the_ending": 1, "outer_planes_before_relaxing": "O, LaS at 0.4 Å, LaS at 1.8 Å, O₂ at 2.2 Å (the cut goes through a plane of O₂, and leaves it partly filled, with O)", "on_the_relaxed_bare_face": "each element's outermost atom lies at a depth of 0.0 Å for S, 0.1 Å for O and 0.4 Å for La", "note": "The lattice lengths are the unstrained crystal's, and the bare levels the strained film's.", "hse06_gap_eV": 2.51, "r2scan_rvv10_gap_without_spin_orbit_coupling_eV": 1.82, "spin_orbit_coupling_included": true, "bare_ionisation_energy_eV": 4.67, "bare_electron_affinity_eV": 2.15}, "fit": "3 cells of LaOS(201) on 8 of NaI(100), with [13-2] along [001], in 162.9 Å² and 258 atoms; the film is strained by +1.8% and +1.5% in the plane and −1.8% along its normal", "values": {"valence_offset_eV": 1.33, "conduction_offset_eV": -0.63, "work_of_separation_J_per_m2": 0.41, "shortest_distance_across_A": 2.28, "interface_dipole_eV": -0.13, "alignment": "straddling (type I), with the lower conduction edge in LaOS and the higher valence edge in LaOS"}, "standard_errors": {}, "definitions": {"valence_offset_eV": "The film's valence edge less the substrate's.", "conduction_offset_eV": "The film's conduction edge less the substrate's.", "work_of_separation_J_per_m2": "The energy to part the interface into two relaxed slabs, with the film still strained.", "shortest_distance_across_A": "The shortest distance between an atom of the substrate and one of the film.", "interface_dipole_eV": "How far joining raises the film's levels against the substrate's, from where a common vacuum level puts them."}, "search": ["the learned potential PET-MAD, with D3's dispersion, relaxed 32 placings, and has a work of separation of 0.43 J/m² for this one", "NaI ends, before relaxing and in one cell of its face, in NaI, NaI at 3.2 Å", "LaOS ends, before relaxing and in one cell of its face, in O, LaS at 0.4 Å, LaS at 1.8 Å, O₂ at 2.2 Å (the cut goes through a plane of O₂, and leaves it partly filled, with O)"], "other_endings": [], "bonding": "shortest distance across 2.28 Å (O–Na, the film's atom first); contacts within 1.17 times their covalent radii and 0.7 Å of both atoms' shortest: O–Na 1.8 per nm² at 2.28–2.33 Å, S–Na 2.5 per nm² at 2.75–2.91 Å, La–I 4.3 per nm² at 3.29–4.03 Å, La–Na 0.6 per nm² at 3.88 Å", "structure": {"cell_A": [[9.024, 9.024, 0.0], [-9.024, 9.024, 0.0], [0.0, 0.0, 51.2]], "symbols": "Na I Na I Na I Na I Na I Na I Na I Na I Na I Na I Na I Na I Na I Na I Na I Na I Na I Na I Na I Na I Na I Na I Na I Na I Na I Na I Na I Na I Na I Na I Na I Na I Na I Na I Na I Na I Na I Na I Na I Na I Na I Na I Na I Na I Na I Na I Na I Na I O La S S La O O La S S La O O La S S La O O La S S La O O La S S La O O La S S La O O La S S La O O La S S La O O La S S La O O La S S La O O La S S La O O La S S La O O La S S La O O La S S La O O La S S La O O La S S La O O La S S La O O La S S La O O La S S La O O La S S La O O La S S La O O La S S La O O La S S La O O La S S La O O La S S La O O La S S La O O La S S La O", "substrate_atoms": 96, "positions_from_the_learned_potential_A": [[-2.25, 6.77, 6.87], [-4.51, 4.51, 6.7], [-4.5, 4.52, 9.91], [-2.25, 6.77, 9.97], [-2.26, 6.77, 13.13], [-4.51, 4.51, 13.13], [-4.51, 4.51, 16.32], [-2.26, 6.77, 16.32], [-2.29, 6.74, 19.36], [4.49, 13.48, 19.6], [4.03, 13.57, 23.73], [-2.26, 6.71, 22.41], [-2.25, 11.28, 6.87], [-4.51, 9.02, 6.7], [-4.5, 9.03, 9.91], [-2.25, 11.28, 9.97], [-2.26, 11.28, 13.13], [-4.51, 9.02, 13.13], [-4.51, 9.02, 16.32], [-2.26, 11.28, 16.32], [-2.18, 11.23, 19.39], [-4.52, 9.02, 19.48], [-4.54, 8.96, 22.62], [-2.2, 11.03, 22.49], [-6.76, 11.28, 6.87], [-9.02, 9.02, 6.7], [-9.01, 9.03, 9.91], [-6.77, 11.28, 9.97], [2.26, 2.26, 13.13], [0.0, 0.0, 13.13], [0.0, 0.0, 16.32], [2.26, 2.26, 16.32], [-6.72, 11.27, 19.5], [-0.03, 0.1, 19.66], [-8.6, 9.24, 22.94], [-6.62, 11.4, 22.79], [2.26, 6.77, 6.87], [0.01, 4.51, 6.7], [0.01, 4.52, 9.91], [2.26, 6.77, 9.97], [2.26, 6.77, 13.13], [0.0, 4.51, 13.13], [0.0, 4.51, 16.32], [2.26, 6.77, 16.32], [2.28, 6.76, 19.51], [-0.02, 4.45, 19.35], [0.15, 4.42, 22.24], [2.29, 6.52, 22.69], [2.26, 11.28, 6.87], [0.01, 9.02, 6.7], [0.01, 9.03, 9.91], [2.26, 11.28, 9.97], [2.26, 11.28, 13.13], [0.0, 9.02, 13.13], [0.0, 9.02, 16.32], [2.26, 11.28, 16.32], [2.2, 11.3, 19.63], [0.04, 8.97, 19.51], [0.1, 8.65, 22.97], [1.98, 11.21, 22.97], [-6.76, 6.77, 6.87], [0.01, 13.53, 6.7], [0.01, 13.54, 9.91], [-6.77, 6.77, 9.97], [-6.77, 6.77, 13.13], [0.0, 13.54, 13.13], [0.0, 13.54, 16.32], [-6.77, 6.77, 16.32], [2.27, 15.77, 19.54], [-0.03, 13.58, 19.58], [0.12, 13.73, 22.83], [-6.76, 6.85, 22.74], [-2.25, 15.79, 6.87], [-4.51, 13.53, 6.7], [-4.5, 13.54, 9.91], [-2.25, 15.79, 9.97], [6.77, 6.77, 13.13], [4.51, 4.51, 13.13], [4.51, 4.51, 16.32], [6.77, 6.77, 16.32], [6.8, 6.84, 19.48], [-4.45, 13.54, 19.46], [-4.41, 13.47, 22.52], [6.77, 6.95, 22.76], [-2.25, 2.26, 6.87], [4.52, 9.02, 6.7], [4.52, 9.03, 9.91], [-2.25, 2.26, 9.97], [-2.26, 2.26, 13.13], [4.51, 9.02, 13.13], [4.51, 9.02, 16.32], [-2.26, 2.26, 16.32], [6.69, 11.29, 19.38], [4.51, 9.06, 19.65], [4.13, 8.96, 22.84], [-2.18, 2.92, 23.82], [1.06, 10.38, 44.5], [2.5, 8.83, 44.15], [-3.68, 5.04, 44.06], [-2.56, 6.48, 43.01], [0.59, 11.53, 42.71], [2.68, 10.16, 42.33], [2.37, 13.17, 42.56], [4.51, 11.77, 42.1], [-1.5, 9.49, 41.84], [-0.45, 7.98, 40.8], [2.67, 8.71, 40.48], [4.56, 10.27, 40.21], [4.51, 13.26, 40.29], [-2.57, 11.74, 39.97], [0.54, 10.96, 39.7], [1.53, 12.52, 38.66], [4.7, 11.71, 38.38], [-2.44, 7.17, 38.1], [-2.45, 10.17, 38.1], [-0.57, 8.71, 37.78], [2.5, 9.42, 37.53], [3.66, 8.0, 36.48], [-2.3, 11.71, 36.22], [-0.44, 7.24, 35.91], [-0.43, 10.25, 35.91], [1.45, 11.72, 35.62], [4.62, 10.92, 35.34], [-3.46, 3.5, 34.33], [-0.3, 8.7, 34.05], [1.59, 13.18, 33.77], [1.58, 10.17, 33.77], [3.46, 8.71, 33.45], [-2.5, 6.41, 33.2], [-1.34, 11.01, 32.15], [1.73, 11.71, 31.89], [3.59, 13.25, 31.58], [3.6, 10.25, 31.58], [5.48, 11.72, 31.29], [-0.38, 7.91, 31.01], [0.65, 9.45, 29.99], [3.74, 8.73, 29.7], [-3.37, 4.16, 29.41], [5.61, 10.19, 29.45], [-1.5, 11.67, 29.17], [1.6, 12.49, 28.86], [2.64, 11.01, 27.76], [5.7, 11.75, 27.56], [-1.2, 10.22, 27.21], [-1.32, 7.24, 27.45], [0.63, 8.68, 26.98], [3.92, 8.1, 26.63], [4.6, 9.74, 25.5], [-1.38, 11.93, 25.53], [-0.01, 7.77, 25.11], [1.06, 16.4, 44.5], [2.5, 14.84, 44.15], [-3.68, 11.05, 44.06], [-2.56, 12.49, 43.01], [-8.43, 8.52, 42.71], [-6.35, 7.15, 42.33], [-6.66, 10.16, 42.56], [-4.52, 8.76, 42.1], [-1.5, 15.51, 41.84], [-0.45, 14.0, 40.8], [2.67, 14.73, 40.48], [-4.46, 7.26, 40.21], [-4.51, 10.25, 40.29], [6.45, 8.73, 39.97], [0.54, 16.98, 39.7], [-7.49, 9.51, 38.66], [-4.33, 8.7, 38.38], [-2.44, 13.18, 38.1], [6.58, 7.16, 38.1], [-0.57, 14.73, 37.78], [2.5, 15.43, 37.53], [3.66, 14.02, 36.48], [6.72, 8.7, 36.22], [-0.44, 13.25, 35.91], [-0.43, 16.27, 35.91], [-7.57, 8.71, 35.62], [-4.4, 7.91, 35.34], [-3.46, 9.51, 34.33], [-0.3, 14.72, 34.05], [-7.44, 10.18, 33.77], [1.58, 16.18, 33.77], [-5.57, 5.7, 33.45], [-2.5, 12.43, 33.2], [7.69, 8.0, 32.15], [-7.3, 8.7, 31.89], [-5.43, 10.24, 31.58], [-5.43, 7.25, 31.58], [-3.54, 8.71, 31.29], [-0.38, 13.93, 31.01], [0.62, 15.48, 29.97], [-5.28, 5.72, 29.69], [-3.4, 10.15, 29.4], [-3.38, 7.16, 29.44], [7.48, 8.67, 29.19], [-7.35, 9.49, 28.77], [-6.32, 7.99, 27.71], [-3.2, 8.67, 27.61], [-1.39, 16.2, 27.21], [-1.38, 13.27, 27.47], [0.52, 14.68, 26.93], [3.81, 14.04, 26.62], [-4.1, 6.52, 25.63], [7.28, 8.71, 25.53], [0.01, 13.59, 25.11], [1.06, 4.36, 44.5], [2.5, 2.81, 44.15], [5.34, 8.05, 44.06], [6.47, 9.48, 43.01], [0.59, 5.51, 42.71], [2.68, 4.14, 42.33], [2.37, 7.15, 42.56], [4.51, 5.75, 42.1], [-1.5, 3.48, 41.84], [-0.45, 1.97, 40.8], [2.67, 2.7, 40.48], [-4.46, 13.28, 40.21], [4.51, 7.25, 40.29], [-2.57, 5.72, 39.97], [0.54, 4.95, 39.7], [1.53, 6.5, 38.66], [4.7, 5.69, 38.38], [6.58, 10.18, 38.1], [-2.45, 4.15, 38.1], [-0.57, 2.7, 37.78], [2.5, 3.4, 37.53], [-5.36, 11.01, 36.48], [-2.3, 5.7, 36.22], [-0.44, 1.22, 35.91], [-0.43, 4.24, 35.91], [1.45, 5.71, 35.62], [4.62, 4.9, 35.34], [5.56, 6.5, 34.33], [-0.3, 2.68, 34.05], [1.59, 7.17, 33.77], [1.58, 4.15, 33.77], [-5.57, 11.72, 33.45], [6.53, 9.42, 33.2], [-1.34, 4.99, 32.15], [1.73, 5.7, 31.89], [3.59, 7.24, 31.58], [3.6, 4.24, 31.58], [5.48, 5.71, 31.29], [-0.38, 1.9, 31.01], [0.63, 3.38, 29.89], [-5.29, 11.76, 29.7], [5.64, 7.17, 29.46], [-3.4, 13.17, 29.54], [-1.45, 5.61, 29.14], [1.66, 6.37, 28.81], [2.63, 4.85, 27.7], [-3.34, 14.63, 27.65], [-1.28, 4.2, 27.12], [7.52, 10.23, 27.37], [0.41, 2.32, 26.74], [-4.32, 11.63, 26.49], [-3.93, 13.23, 25.2], [-1.25, 5.98, 25.48], [0.13, 0.73, 25.21]], "relaxed_positions_A": [[-2.25, 6.77, 6.87], [-4.51, 4.51, 6.7], [-4.5, 4.52, 9.91], [-2.25, 6.77, 9.97], [-2.26, 6.77, 13.13], [-4.51, 4.51, 13.13], [-4.51, 4.51, 16.32], [-2.26, 6.77, 16.32], [-2.29, 6.75, 19.37], [4.49, 13.49, 19.57], [4.02, 13.55, 23.76], [-2.24, 6.71, 22.4], [-2.25, 11.28, 6.87], [-4.51, 9.02, 6.7], [-4.5, 9.03, 9.91], [-2.25, 11.28, 9.97], [-2.26, 11.28, 13.13], [-4.51, 9.02, 13.13], [-4.51, 9.02, 16.32], [-2.26, 11.28, 16.32], [-2.18, 11.22, 19.4], [-4.52, 9.02, 19.48], [-4.54, 8.94, 22.67], [-2.17, 11.01, 22.51], [-6.76, 11.28, 6.87], [-9.02, 9.02, 6.7], [-9.01, 9.03, 9.91], [-6.77, 11.28, 9.97], [2.26, 2.26, 13.13], [0.0, 0.0, 13.13], [0.0, 0.0, 16.32], [2.26, 2.26, 16.32], [-6.7, 11.28, 19.51], [-0.03, 0.1, 19.67], [-8.55, 9.31, 23.01], [-6.56, 11.42, 22.71], [2.26, 6.77, 6.87], [0.01, 4.51, 6.7], [0.01, 4.52, 9.91], [2.26, 6.77, 9.97], [2.26, 6.77, 13.13], [0.0, 4.51, 13.13], [0.0, 4.51, 16.32], [2.26, 6.77, 16.32], [2.29, 6.76, 19.52], [-0.01, 4.46, 19.35], [0.16, 4.42, 22.27], [2.34, 6.53, 22.68], [2.26, 11.28, 6.87], [0.01, 9.02, 6.7], [0.01, 9.03, 9.91], [2.26, 11.28, 9.97], [2.26, 11.28, 13.13], [0.0, 9.02, 13.13], [0.0, 9.02, 16.32], [2.26, 11.28, 16.32], [2.2, 11.3, 19.67], [0.05, 8.97, 19.5], [0.13, 8.63, 23.02], [2.02, 11.2, 22.94], [-6.76, 6.77, 6.87], [0.01, 13.53, 6.7], [0.01, 13.54, 9.91], [-6.77, 6.77, 9.97], [-6.77, 6.77, 13.13], [0.0, 13.54, 13.13], [0.0, 13.54, 16.32], [-6.77, 6.77, 16.32], [2.26, 15.78, 19.57], [-0.03, 13.58, 19.58], [0.14, 13.71, 22.88], [-6.78, 6.86, 22.76], [-2.25, 15.79, 6.87], [-4.51, 13.53, 6.7], [-4.5, 13.54, 9.91], [-2.25, 15.79, 9.97], [6.77, 6.77, 13.13], [4.51, 4.51, 13.13], [4.51, 4.51, 16.32], [6.77, 6.77, 16.32], [6.81, 6.84, 19.52], [-4.43, 13.55, 19.45], [-4.35, 13.49, 22.53], [6.79, 6.94, 22.81], [-2.25, 2.26, 6.87], [4.52, 9.02, 6.7], [4.52, 9.03, 9.91], [-2.25, 2.26, 9.97], [-2.26, 2.26, 13.13], [4.51, 9.02, 13.13], [4.51, 9.02, 16.32], [-2.26, 2.26, 16.32], [6.7, 11.31, 19.43], [4.53, 9.06, 19.64], [4.17, 8.97, 22.85], [-2.18, 2.9, 23.78], [1.05, 10.38, 44.56], [2.49, 8.83, 44.21], [-3.69, 5.04, 44.12], [-2.57, 6.48, 43.06], [0.58, 11.53, 42.77], [2.66, 10.16, 42.39], [2.35, 13.17, 42.62], [4.49, 11.77, 42.15], [-1.52, 9.5, 41.89], [-0.46, 7.99, 40.85], [2.66, 8.72, 40.54], [4.55, 10.27, 40.27], [4.5, 13.26, 40.35], [-2.58, 11.74, 40.03], [0.53, 10.96, 39.75], [1.52, 12.52, 38.72], [4.68, 11.71, 38.43], [-2.45, 7.17, 38.15], [-2.46, 10.17, 38.15], [-0.58, 8.71, 37.84], [2.49, 9.42, 37.58], [3.65, 8.0, 36.53], [-2.31, 11.71, 36.28], [-0.45, 7.24, 35.96], [-0.44, 10.26, 35.96], [1.44, 11.72, 35.68], [4.61, 10.92, 35.39], [-3.47, 3.5, 34.39], [-0.31, 8.7, 34.1], [1.57, 13.19, 33.82], [1.57, 10.17, 33.82], [3.45, 8.71, 33.51], [-2.51, 6.41, 33.25], [-1.35, 11.01, 32.2], [1.71, 11.71, 31.95], [3.58, 13.25, 31.63], [3.59, 10.26, 31.63], [5.47, 11.72, 31.35], [-0.39, 7.91, 31.06], [0.63, 9.44, 30.05], [3.73, 8.73, 29.75], [-3.38, 4.16, 29.46], [5.6, 10.19, 29.5], [-1.51, 11.68, 29.21], [1.6, 12.48, 28.9], [2.61, 11.0, 27.79], [5.68, 11.74, 27.61], [-1.22, 10.21, 27.23], [-1.35, 7.23, 27.48], [0.61, 8.65, 27.03], [3.88, 8.1, 26.66], [4.62, 9.72, 25.52], [-1.43, 11.93, 25.57], [-0.01, 7.74, 25.14], [1.05, 16.4, 44.56], [2.49, 14.84, 44.21], [-3.69, 11.06, 44.12], [-2.57, 12.49, 43.06], [-8.45, 8.52, 42.77], [-6.36, 7.15, 42.39], [-6.67, 10.16, 42.62], [-4.53, 8.76, 42.15], [-1.52, 15.51, 41.89], [-0.46, 14.0, 40.85], [2.66, 14.73, 40.54], [-4.47, 7.27, 40.27], [-4.52, 10.26, 40.35], [6.44, 8.73, 40.03], [0.53, 16.98, 39.75], [-7.5, 9.51, 38.72], [-4.34, 8.7, 38.43], [-2.45, 13.19, 38.15], [6.57, 7.16, 38.15], [-0.58, 14.73, 37.84], [2.49, 15.44, 37.58], [3.65, 14.02, 36.53], [6.71, 8.71, 36.28], [-0.45, 13.25, 35.96], [-0.44, 16.27, 35.96], [-7.58, 8.72, 35.68], [-4.42, 7.91, 35.39], [-3.47, 9.51, 34.39], [-0.31, 14.72, 34.1], [-7.45, 10.18, 33.82], [1.57, 16.18, 33.82], [-5.58, 5.71, 33.51], [-2.51, 12.43, 33.25], [7.68, 8.0, 32.2], [-7.31, 8.71, 31.95], [-5.44, 10.25, 31.63], [-5.44, 7.25, 31.63], [-3.55, 8.72, 31.35], [-0.39, 13.93, 31.06], [0.6, 15.48, 30.03], [-5.29, 5.72, 29.74], [-3.41, 10.16, 29.46], [-3.39, 7.17, 29.49], [7.48, 8.68, 29.22], [-7.36, 9.47, 28.81], [-6.35, 7.96, 27.75], [-3.22, 8.68, 27.66], [-1.39, 16.2, 27.22], [-1.4, 13.27, 27.5], [0.5, 14.65, 26.97], [3.82, 14.05, 26.62], [-4.12, 6.55, 25.62], [7.33, 8.76, 25.56], [0.02, 13.54, 25.15], [1.05, 4.36, 44.56], [2.49, 2.81, 44.21], [5.33, 8.05, 44.12], [6.46, 9.48, 43.06], [0.58, 5.52, 42.77], [2.66, 4.15, 42.39], [2.35, 7.15, 42.62], [4.49, 5.75, 42.15], [-1.52, 3.48, 41.89], [-0.46, 1.97, 40.85], [2.66, 2.7, 40.54], [-4.47, 13.28, 40.27], [4.5, 7.25, 40.35], [-2.58, 5.73, 40.03], [0.53, 4.95, 39.75], [1.52, 6.51, 38.72], [4.68, 5.69, 38.43], [6.57, 10.18, 38.15], [-2.46, 4.15, 38.15], [-0.58, 2.7, 37.84], [2.49, 3.4, 37.58], [-5.38, 11.01, 36.53], [-2.31, 5.7, 36.28], [-0.45, 1.22, 35.96], [-0.44, 4.24, 35.96], [1.44, 5.71, 35.68], [4.61, 4.91, 35.39], [5.55, 6.51, 34.39], [-0.31, 2.69, 34.1], [1.57, 7.17, 33.82], [1.57, 4.15, 33.82], [-5.58, 11.72, 33.51], [6.52, 9.42, 33.25], [-1.35, 4.99, 32.2], [1.71, 5.7, 31.95], [3.58, 7.24, 31.63], [3.59, 4.24, 31.63], [5.47, 5.71, 31.35], [-0.39, 1.9, 31.06], [0.61, 3.38, 29.96], [-5.3, 11.75, 29.75], [5.64, 7.18, 29.51], [-3.42, 13.19, 29.57], [-1.47, 5.62, 29.18], [1.66, 6.35, 28.85], [2.6, 4.82, 27.72], [-3.34, 14.66, 27.68], [-1.28, 4.2, 27.14], [7.51, 10.24, 27.41], [0.41, 2.38, 26.83], [-4.36, 11.57, 26.53], [-4.0, 13.19, 25.24], [-1.29, 5.97, 25.52], [0.16, 0.82, 25.25]], "largest_force_eV_per_A": 0.069}, "notes_on_the_results": {"warnings": ["LaOS's bare levels, and so the dipole, are those of its partly filled plane, and may be far from a real surface's. So may the line-up, where the crystals hardly bond.", "The joined cell has rearranged, moving an atom of I in NaI by 1.3 Å and an atom of S in LaOS by 1.2 Å, and another search could end elsewhere.", "Alone, the slab of LaOS has rearranged, moving an atom of S by 1.4 Å. Its bare levels are that slab's, and the work is measured against it."]}, "run_times": ["structure search with the learned potential PET-MAD and D3 (258 atoms): 506 s on 16 vCPUs (AMD EPYC).", "r²SCAN+rVV10 potentials and edges of a bulk crystal in our DFT code, 2 runs (2 to 12 atoms): 7 to 8 s each on 16 vCPUs (AMD EPYC, Intel Xeon).", "HSE06 band edges of a bulk crystal in our DFT code, 2 runs (2 to 12 atoms): 5 to 12 s each on 16 vCPUs (AMD EPYC).", "r²SCAN+rVV10 relaxation of a slab in our DFT code, 3 runs (96 to 258 atoms): 99 to 1,115 s each on 16 vCPUs (Intel Xeon).", "r²SCAN+rVV10 single point of a slab in our DFT code, 3 runs (96 to 258 atoms): 126 to 1,101 s each on 16 vCPUs (Intel Xeon)."]}